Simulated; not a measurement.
{"formula": "Y2GaSn2", "space_group": "C2/m", "property": "Bader charges", "method": {"name": "r²SCAN, with Bader's analysis of the density", "program": "our DFT code", "known_error": "In our tests on over 100 crystals, our DFT code's and VASP's mean charges of an element differed by 0.01 e in the median, and by about 0.3 e at most, in perchlorates, where our DFT code's match a calculation with all the electrons."}, "notes": ["Sites are numbered by element in the order of the structure's list, and are given only where an element's atoms differ by 0.05 e or more.", "A Bader charge is not an oxidation state: in a salt it's usually smaller, and in an alloy it also counts how the atoms share the space.", "Our own script averages the atoms' charges, and gives any maximum of the density on a bond between two like atoms of a non-metal or metalloid to those atoms.", "Electrons between the atoms, as in an electride, count as an atom's unless the density has a maximum there.", "The values leave out spin–orbit coupling."], "values": {"mean_charges_e": {"Y": 1.55, "Ga": -0.74, "Sn": -1.18}, "charges_of_unlike_sites_e": {"Y1": 1.52, "Y2": 1.58, "Sn1": -0.84, "Sn2": -1.51}, "mean_basin_volumes_Å3": {"Y": 17.9, "Ga": 23.6, "Sn": 34.1}}, "structure": {"cell": {"a": 11.494, "b": 4.38, "c": 11.387, "beta": 117.05}, "sites": [["Y", "4i", 0.0909, 0, 0.4032], ["Y", "4i", 0.3015, 0, 0.8391], ["Ga", "4i", 0.4705, 0, 0.2177], ["Sn", "4i", 0.0801, 0, 0.9335], ["Sn", "4i", 0.3509, 0, 0.3772]], "relaxed_in": "r²SCAN", "starting_structure": "a guess, made by putting other elements into a known structure and scaling its cell"}, "ground_state": {"method": "r²SCAN", "program": "our DFT code", "energy_above_hull_meV_per_atom": 83, "magnetic_order": "none"}, "run_times": {"this_property": ["Our DFT code, r²SCAN single point with Bader charges (10 atoms, 450 k-points): 17 s on 16 vCPUs (AMD EPYC)."]}}